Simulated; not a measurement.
{"property": "segregation of a dopant, solute or vacancy to a planar fault", "host": "W", "host_structure": "bcc", "fault": "coherent twin boundary on (1 1 2)", "guest": "Li on a site of W", "series": ["Guests on sites of W at the coherent twin boundary on (1 1 2) in bcc W"], "definition": "A segregation energy is that of the cell with the guest at a site, less that with it at the reference, 9.1 Å from the fault's middle. A negative one means that the fault binds the guest. The crystal is mirrored across the boundary.", "method": "r²SCAN, with plane waves and PAW, in a fixed periodic cell of 168 sites, in which the faults lie 18 Å apart and the guest 9.0 Å from its images. The learned potential PET-MAD, which knows no charge, relaxed 15 starts, with the guest or its neighbours pushed off each site. r²SCAN relaxed every atom, from each ideal site, keeping each start's symmetry, with each grain's centre held sideways, and also the joint centre of the two twin planes. The plane waves faded out smoothly about a cutoff of 330 eV, with Gaussian smearing of 0.2 eV, and energies are taken to zero width. It was relaxed on 4×4×1 k-points, and its energy is on 7×7×2. The DFT code's search for lower electronic states ran on each final structure, on the coarser mesh, and included magnetic ones. PBEsol and RPBE repeated the main sites as single points on r²SCAN's structures, at 330 and 330 eV. The structures were scaled by 0.995 for PBEsol and 1.009 for RPBE, which brings the pure host to that functional's own volume. There is no spin–orbit coupling, and no vibration or temperature. Neighbours are listed out to 3.35 Å, or to 1.22 times the nearest one's distance if that is more.", "known_errors": "These segregation energies haven't been checked against measurements. Wider or longer cells, or denser k-meshes, moved the energies of ten substitutional solutes in nonmagnetic elemental metals by 0.005 eV (5%) on average, and at most by 0.02. Larger cells weren't tried in compounds. A search with three times the starts and no symmetry changed one of 13 cases drawn at random, none of them an interstitial, by over 0.01 eV. That was Ni in TiN, by 0.06, which can leave its site in several directions. A metal's expansion is an estimate, corrected by the finer mesh's stress and a guessed stiffness, and can differ by 0.05 Å from its relaxed structure's.", "doubts": ["Some of these results are doubtful; see the notes after them."], "segregation_energy_on_the_site_nearest_the_fault's_middle_eV": {"r2SCAN": 0.19, "PBEsol": 0.245, "RPBE": 0.225}, "agreement": "The methods agree on the sign. They span 0.055, or 25% of their mean size.", "lowest_site_near_the_fault": {"height_ang": -1.37, "segregation_energy_eV": {"r2SCAN": -0.282, "PBEsol": -0.176, "RPBE": -0.2}}, "sites": [{"height_ang": 0.0, "segregation_energy_eV": {"r2SCAN": 0.19, "PBEsol": 0.245, "RPBE": 0.225}, "r2SCAN": {"without_the_guest": {"neighbours_ang": "2 W at 2.744, 6 W at 2.787, 4 W at 3.190, 2 W at 3.215", "bader_charge_e": 0.02}, "neighbours_ang": "1 W at 2.733, 2 W at 2.766, 1 W at 2.791, 4 W at 2.798, 4 W at 3.134, 2 W at 3.216", "move_off_the_site_ang": 0.04, "bader_charge_e": 0.83, "segregation_on_the_coarser_mesh_eV": 0.173}}, {"height_ang": -1.37, "segregation_energy_eV": {"r2SCAN": -0.282, "PBEsol": -0.176, "RPBE": -0.2}, "r2SCAN": {"without_the_guest": {"neighbours_ang": "1 W at 2.721, 2 W at 2.729, 3 W at 2.743, 2 W at 2.788, 1 W at 3.154, 2 W at 3.161, 2 W at 3.190", "bader_charge_e": -0.02}, "neighbours_ang": "2 W at 2.699, 2 W at 2.707, 1 W at 2.740, 1 W at 2.775, 2 W at 2.831, 1 W at 3.053, 2 W at 3.123, 2 W at 3.165", "move_off_the_site_ang": 0.05, "bader_charge_e": 0.82, "segregation_on_the_coarser_mesh_eV": -0.312}}, {"height_ang": -2.63, "segregation_energy_eV": {"r2SCAN": 0.097}, "r2SCAN": {"without_the_guest": {"neighbours_ang": "2 W at 2.729, 3 W at 2.743, 2 W at 2.752, 1 W at 2.785, 4 W at 3.163, 1 W at 3.172, 1 W at 3.215", "bader_charge_e": 0.0}, "neighbours_ang": "1 W at 2.740, 3 W at 2.746, 2 W at 2.758, 1 W at 2.767, 1 W at 2.783, 2 W at 3.117, 3 W at 3.127, 1 W at 3.204", "move_off_the_site_ang": 0.01, "bader_charge_e": 0.83, "segregation_on_the_coarser_mesh_eV": 0.07}}, {"height_ang": -7.81, "segregation_energy_eV": {"r2SCAN": 0.029}, "r2SCAN": {"without_the_guest": {"neighbours_ang": "7 W at 2.745, 1 W at 2.749, 6 W at 3.170", "bader_charge_e": 0.0}, "neighbours_ang": "4 W at 2.753, 4 W at 2.757, 2 W at 3.127, 4 W at 3.134", "move_off_the_site_ang": 0.0, "bader_charge_e": 0.83, "segregation_on_the_coarser_mesh_eV": 0.028}}, {"height_ang": -9.11, "role": "the reference", "stands_at_eV": 0.0, "r2SCAN": {"without_the_guest": {"neighbours_ang": "8 W at 2.745, 6 W at 3.169", "bader_charge_e": 0.0}, "neighbours_ang": "4 W at 2.753, 4 W at 2.758, 2 W at 3.127, 4 W at 3.133", "move_off_the_site_ang": 0.0, "bader_charge_e": 0.83}}], "relaxation_volume_at_the_reference_from_the_cell's_pressure_r2SCAN_ang3": -2.9, "clean_fault_r2SCAN": {"energy_mJ_per_m2": 827, "expansion_along_the_normal_ang": 0.09, "volume_for_each_site_ang3": 16.0}, "perfect_crystal_r2SCAN": {"space_group": "Im-3m (229)", "unstrained_cell_to_which_the_indices_refer": {"a_ang": 3.169, "b_ang": 3.169, "c_ang": 3.169, "alpha": 90.0, "beta": 90.0, "gamma": 90.0}, "bulk_modulus_at_fixed_shape_and_sites_GPa": 319}, "structures_r2SCAN": {"about": "The atoms are those nearest the guest, in Å from it, with z along the fault's normal.", "cell_ang": [[0.0, -8.963, 0.0], [8.233, 4.482, 0.0], [0.0, 0.0, 36.425]], "at_a_height_of_0.0_ang": ["Li 0.000 0.000 0.000", "W -2.733 0.000 0.000", "W -0.847 0.000 -2.633", "W -0.847 0.000 2.633", "W 2.791 0.000 0.000", "W 0.982 -2.240 -1.358", "W 0.982 -2.240 1.358", "W 0.982 2.240 -1.358", "W 0.982 2.240 1.358", "W -1.751 2.222 -1.350", "W -1.751 2.222 1.350", "W -1.751 -2.222 -1.350", "W -1.751 -2.222 1.350", "W 1.870 0.000 -2.616", "W 1.870 0.000 2.616", "W -3.604 0.000 -2.630", "W -3.604 0.000 2.630", "W 0.041 4.482 0.000", "W 0.069 -2.243 -3.932", "W 0.069 -2.243 3.932", "W 0.069 2.243 -3.932", "W 0.069 2.243 3.932", "W 3.723 -2.236 -1.371", "W 3.723 -2.236 1.371", "W 3.723 2.236 -1.371", "W 3.723 2.236 1.371"], "at_the_reference": ["Li 0.000 0.000 0.000", "W -0.917 0.000 -2.593", "W 0.917 0.000 2.593", "W 2.755 0.000 -0.001", "W -2.755 0.000 0.001", "W -0.918 2.256 1.294", "W 0.918 2.256 -1.294", "W -0.918 -2.256 1.294", "W 0.918 -2.256 -1.294", "W -1.803 0.000 2.555", "W 1.803 0.000 -2.555", "W -1.812 2.214 -1.277", "W 1.812 2.214 1.277", "W -1.812 -2.214 -1.277", "W 1.812 -2.214 1.277", "W -3.652 -2.239 1.295", "W 3.652 2.239 -1.295", "W -3.652 2.239 1.295", "W 3.652 -2.239 -1.295", "W 0.006 2.242 3.878", "W -0.006 2.242 -3.878", "W 0.006 -2.242 3.878", "W -0.006 -2.242 -3.878", "W 0.000 -4.482 0.000", "W 3.666 0.000 2.581", "W -3.666 0.000 -2.581"]}, "notes_on_the_results": {"doubts": ["The two farthest sites differ by 0.029 eV, or 10% of the largest energy near the fault, so the reference is that uncertain."]}, "run_times": ["r²SCAN relaxation of the perfect crystal, in the DFT code (1 atoms): 11 s on 8 vCPUs (AMD EPYC).", "a search of a boundary's structures on the learned potential PET-MAD (28 atoms): 39 s on 16 vCPUs (Intel Xeon).", "r²SCAN relaxation of a fault, with single points of it and of the perfect crystal, in the DFT code (28 atoms): 978 s on 16 vCPUs (AMD EPYC).", "a search of a guest's sites and forms on the learned potential PET-MAD (168 atoms): 47 s on 16 vCPUs (Intel Xeon).", "r²SCAN runs of the wide cell without a guest, in the DFT code, 2 runs (168 atoms): 111 to 742 s each on 16 vCPUs (AMD EPYC).", "r²SCAN relaxation and single point of a guest at one site, in the DFT code, 5 runs (168 atoms): 1,462 to 2,650 s each on 32 vCPUs (AMD EPYC, Intel Xeon).", "PBEsol search for the perfect crystal's volume, in the DFT code (1 atoms): 5 s on 8 vCPUs (AMD EPYC).", "PBEsol single points on r²SCAN's structures, in the DFT code, 3 runs (168 atoms): 1,310 to 1,681 s each on 16 vCPUs (AMD EPYC, AMD EPYC 9755, Intel Xeon 6975P-C).", "RPBE search for the perfect crystal's volume, in the DFT code (1 atoms): 5 s on 8 vCPUs (AMD EPYC).", "RPBE single points on r²SCAN's structures, in the DFT code, 3 runs (168 atoms): 1,573 to 2,017 s each on 16 vCPUs (Intel Xeon 6975P-C, Intel Xeon Platinum 8488C)."]}